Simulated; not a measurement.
{"formula": "RaCuScS3", "space_group": "Cmcm", "property": "orbital make-up of the electronic states", "method": {"name": "r²SCAN, with Löwdin's projections of the states", "program": "our DFT code", "known_error": "In our tests on 61 crystals, our DFT code and VASP agreed within 0.05 eV on a centre and 1 point on a share nine times in ten, but another choice of orbitals often changes a share by 10 to 60% of itself, and typically moves a centre by 0.1 eV, or by 0.3 for an early metal's d and 0.7 for a metal's p."}, "notes": ["Our DFT code projects the states on free atoms' orbitals, made orthogonal by Löwdin's method, and our own script averages over energy, so counts and shares are approximate.", "A shell's centre is the mean energy of the middle 80% of its filled states, over all its element's atoms, and its marks are the means around their 10% and 90% points. Its count includes its share of the bonds, so a formally empty shell has one too.", "Energies are from the valence-band top, and states are counted down to −12 eV, or −17 for Sc 3d and S 3p. A shell may have gaps between its marks, so its centre is a mean and needn't be a level. Weight in a distant band can pull a mark far out, and the centre too.", "The shares of the highest filled and the lowest empty state are means over any states that are degenerate with them. Those within 0.3 eV can differ, since a flatter band nearby can outweigh that state.", "The rest of the states lies in shells that aren't named, such as most elements' outer s, or in no orbital, as between the atoms. Most metals' empty p shells aren't projected on, so their neighbours' counts and shares take in part of that weight.", "The empty d shell of Ra is projected on for the shares, and not for the counts.", "The d shells of Ra and Sc are wide enough to take in part of the neighbours' states, so their weight in the filled states can be too high.", "The values leave out spin–orbit coupling.", "The remaining notes are on the crystal's structure and ground state.", "Nearly all the compounds of Ra from which the hull is built are copies of like elements' compounds, so a missing competing phase is likelier than usual.", "r²SCAN puts Cu's and Ag's filled d levels too high, so such a compound's gap is typically 0.6 to 1.1 eV too narrow, and can close."], "values": {"filled_shells": {"Cu 3d": {"electrons_per_atom": 9.7, "centre_eV": -2.02, "lower_mark_eV": -3.7, "upper_mark_eV": -0.7}, "Sc 3d": {"electrons_per_atom": 1.7, "centre_eV": null, "lower_mark_eV": null, "upper_mark_eV": -1.1}, "S 3p": {"electrons_per_atom": 5.1, "centre_eV": -3.11, "lower_mark_eV": -4.8, "upper_mark_eV": -0.9}}, "shares_within_0.3_eV_of_the_valence_band_top_percent": {"S 3p": 54, "Cu 3d": 41, "Sc 3d": 2, "Ra 6d": 1, "the rest": 2}, "shares_within_0.3_eV_of_the_conduction_band_bottom_percent": {"Sc 3d": 57, "Ra 6d": 27, "S 3p": 5, "Cu 3d": 4, "the rest": 7}, "shares_of_the_highest_filled_state_percent": {"S 3p": 59, "Cu 3d": 39, "Ra 6d": 1, "the rest": 1}, "shares_of_the_lowest_empty_state_percent": {"Sc 3d": 51, "Ra 6d": 32, "Cu 3d": 6, "S 3p": 4, "the rest": 8}}, "structure": {"cell": {"a": 3.924, "b": 13.778, "c": 9.857}, "sites": [["Ra", "4c", 0, 0.2572, 0.25], ["Cu", "4c", 0, 0.5341, 0.25], ["Sc", "4a", 0, 0, 0], ["S", "4c", 0, 0.9417, 0.25], ["S", "8f", 0, 0.3764, 0.5529]], "relaxed_in": "r²SCAN", "starting_structure": "a guess, made by putting other elements into another crystal's structure, with its cell estimated from like compounds, by learned potentials and a fit to DFT's volumes"}, "ground_state": {"method": "r²SCAN", "program": "our DFT code", "energy_above_hull_meV_per_atom": 0, "magnetic_order": "none"}, "notes_on_the_results": {"notes": ["Part of Sc 3d lies far down, among the s bands, which pull its lower mark down to −9.6 eV, and can pull its centre too, which comes out at −3.26 eV, so neither is given as a value."]}, "run_times": {"this_property": ["Our DFT code, r²SCAN single point with density of states, 2 runs (12 atoms, 147 k-points, 1,350-point k-mesh for the density of states): 42 to 46 s each on 16 vCPUs.", "Of these, the runs added for the analysis of the shells (methods run: r²SCAN) used 12 vCPU-minutes.", "Of these, the runs added for the analysis of the band edges (methods run: r²SCAN) used 11 vCPU-minutes.", "A calculation may also rest on runs that weren't added for it."]}}